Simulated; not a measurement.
{"property": "binding of a point defect to a dislocation", "host": "Mo", "host_structure": "bcc", "dislocation": "1/2⟨111⟩ 71° mixed dislocation", "burgers_vector": "1/2⟨111⟩, 2.71 Å long", "line": "⟨111⟩", "glide_plane": "{110}", "defect": "P in place of Mo", "series": ["Substitutes for Mo, and its vacancy, at the 1/2⟨111⟩ 71° mixed dislocation in Mo, by defect", "P in place of Mo at the dislocations of Mo, by dislocation", "Substitutional P at the 1/2⟨111⟩ 71° mixed dislocation in bcc elements, by host"], "definition": "The defect's energy in the perfect crystal less that at its best place found at the core, each over the same cell without it, so that a positive value means attraction. The defect is defined by the atoms added and removed, and may take any shape.", "cell": "A periodic cell of 609 atoms, 8.1 Å long along the line, has two straight dislocations of opposite sign. Each lies 22 Å from the nearest other, and the cell was strained to cancel its mean normal stresses across the line, which leaves shear stresses of up to 0.6 GPa. One dislocation takes the defect.", "method": "Plane-wave PAW DFT in our DFT code, at 0 K, with no vibrations or spin–orbit coupling. Every run has a cutoff of 330 eV (the middle of its fade, and below the program's default for many elements) and Gaussian smearing of 0.25 eV. PBEsol relaxed the structures, at its own lattice. The values in r²SCAN and RPBE are single points on those, scaled to each one's own volume. Each supercell's energy follows our DFT code's search for lower electronic states, magnetic ones included. The reference is a perfect supercell of 216 atoms with the same length along the line. Forces are under 0.02 eV/Å, with the atoms over 11 Å across the line from the defect held, on a 1×1×2 k-mesh that is shifted by a quarter step. Half-shifted meshes of 2×2×8 and 3×3×8 in the two cells, run from the same moments with no new search, change PBEsol's binding by +0.13 eV, which is added to each method's value. They also decide between places within 0.08 eV.", "search": "At the core the learned potential PET-MAD made 33 relaxations, from unlike sites and from random leaps. DFT relaxed 5 structures: the lowest of those and some sites picked for their strain or bonding. The perfect crystal was searched likewise, with 1 in DFT.", "known_errors": "This kind of calculation narrowly missed its check against measurements. r²SCAN gave 9 of 13 bindings within a factor of 1.5 (median error 18%), while H in Al, N in Fe, O in Ta and Ag in Al were 36 to 70% too weak. Differences between like cases had 13 of 16 signs right, but a median error of 53%, where 50% was allowed. That covers only the hosts Al, Fe, Ni, Cu, Ag, Ta and W. In a test with embedded-atom potentials, this cell bound a vacancy 9% more strongly in W and 9% more strongly in Fe than a cell over twice as wide. In 5 DFT repeats, a line at least half as long again changed the binding by 0.015 eV (3%) on average. In 11 random cases, a search twice as wide and from another seed changed none by over 0.03 eV (3%). On nine bindings in Al, Cu, Mo and W, eight of them in smaller cells, r²SCAN in VASP differed by 0.012 eV (2%) on average, and by at most 0.035 eV (9%). On 27 in Al, Nb and Ta it differed by 0.029 eV (4%) on average, and most for Fe, whose moments differed too: by 0.12 eV (14%) in Ta, and by 0.23 eV in Nb, where our DFT code found no binding. In 58 tests of r²SCAN, PBEsol and RPBE on small cells, these settings gave forces within 0.5% of those at 600 eV with the default cores.", "binding_energy_eV": {"PBEsol": 1.64, "r²SCAN": 1.78, "RPBE": 1.63}, "agreement": "All find attraction. They span 0.15 eV, or 9% of their mean size.", "by_place": {"about": "PBEsol's binding at each unlike place that it relaxed, on the relaxations' mesh, plus the finer meshes' change of the best place's binding. So the other rows can be 0.1 eV off.", "columns": ["x from the core's middle (Å)", "y", "the clean site's volume (% over the crystal's)", "nearest atoms", "binding (eV)"], "rows": [[-1.2, -0.6, -3.4, "9 Mo at 2.37–2.89 Å", 1.64], [1.2, -0.6, -3.1, "9 Mo at 2.37–2.89 Å", 1.6], [0.0, -2.8, -4.9, "14 Mo at 2.53–3.11 Å", 0.6], [-1.8, 1.9, 12.4, "10 Mo at 2.50–3.08 Å", 0.57], [-18.5, 0.2, 0.0, "14 Mo at 2.68–3.13 Å", 0.09, "between the dislocations"]]}, "structures_in_PBEsol": {"about": "Of the main states. Atoms are given in Å from the guest, with z along the line, and at the core y normal to {110}. The crystal's nearest neighbours are 2.71 Å apart. A Löwdin charge depends on its basis, and suits only a comparison of the two places.", "clean_core": {"atoms_unlike_the_crystal's_by_common_neighbour_analysis_in_2.71_ang_of_line": {"other": 4}}, "at_the_core": {"ang_from_the_core's_middle": 1.3, "side": "the extra half-plane's (compressed)", "clean_site's_Voronoi_volume_percent_over_the_crystal's": -3.4, "nearest_atoms": "9 Mo at 2.37–2.89 Å", "ang_off_its_site": 0.09, "host_atoms_that_moved_over_0.3_bonds": 0, "Lowdin_charge_e": -0.11, "moment_added_to_the_cell_muB": 0.0, "atoms": ["P 0.00 0.00 0.00", "Mo 2.20 0.13 0.86", "Mo -2.24 0.23 -0.77", "Mo 1.18 -2.17 -0.88", "Mo -1.23 -2.10 0.97", "Mo -0.23 2.36 1.22", "Mo 0.01 0.02 -2.68", "Mo 0.02 0.03 2.72", "Mo -0.25 2.38 -1.43", "Mo 2.26 0.11 -1.80", "Mo -2.28 0.23 1.92", "Mo -1.24 -2.13 -1.74", "Mo 1.19 -2.19 1.83", "Mo 2.85 2.48 -0.26", "Mo -3.08 2.55 0.26"]}, "in_the_perfect_crystal": {"nearest_atoms": "14 Mo at 2.69–3.13 Å", "ang_off_its_site": 0.0, "host_atoms_that_moved_over_0.3_bonds": 0, "Lowdin_charge_e": -0.19, "moment_added_to_the_cell_muB": 0.0, "atoms": ["P 0.00 0.00 0.00", "Mo -1.27 -2.19 0.90", "Mo 2.53 0.01 0.90", "Mo -2.53 0.00 -0.90", "Mo 1.27 -2.19 -0.90", "Mo 1.27 2.20 -0.90", "Mo -1.27 2.20 0.91", "Mo 0.00 0.01 -2.70", "Mo 0.00 0.00 2.70", "Mo -1.28 -2.20 -1.81", "Mo 1.27 -2.20 1.81", "Mo -1.27 2.21 -1.81", "Mo 1.27 2.21 1.81", "Mo 2.55 0.00 -1.81", "Mo -2.55 0.00 1.81"]}}, "run_times": ["PBEsol relaxation of the host alone in the dipole's cell, with a search for lower electronic states, in our DFT code (609 atoms): 175 s on one H200.", "a search of a defect's sites and shapes, with the learned potential PET-MAD, 2 runs (216 to 609 atoms): 87 to 109 s each on 16 vCPUs (AMD EPYC, Intel Xeon).", "PBEsol relaxation of the defect in the dipole's cell, with a search for lower electronic states, in our DFT code, 5 runs (609 atoms): 161 to 172 s each on one H100.", "PBEsol single point of the host alone in the dipole's cell, on a finer mesh, in our DFT code (609 atoms): 94 s on one H100.", "PBEsol single point of the defect in the dipole's cell, on a finer mesh, in our DFT code, 2 runs (609 atoms): 165 s each on one H100.", "r²SCAN single point of the defect in the dipole's cell, with a search for lower electronic states, in our DFT code (609 atoms): 257 s on one H100.", "r²SCAN single point of the host alone in the dipole's cell, with a search for lower electronic states, in our DFT code (609 atoms): 256 s on one H100.", "RPBE single point of the defect in the dipole's cell, with a search for lower electronic states, in our DFT code (609 atoms): 148 s on one H100.", "RPBE single point of the host alone in the dipole's cell, with a search for lower electronic states, in our DFT code (609 atoms): 140 s on one H200.", "PBEsol relaxation of the host alone in the perfect supercell, with a search for lower electronic states, in our DFT code (216 atoms): 694 s on 16 vCPUs (AMD EPYC).", "PBEsol relaxation of the defect in the perfect supercell, with a search for lower electronic states, in our DFT code (216 atoms): 1,295 s on 16 vCPUs (AMD EPYC).", "PBEsol single point of the host alone in the perfect supercell, on a finer mesh, in our DFT code (216 atoms): 24 s on one H100.", "PBEsol single point of the defect in the perfect supercell, on a finer mesh, in our DFT code (216 atoms): 28 s on one H100.", "r²SCAN single point of the defect in the perfect supercell, with a search for lower electronic states, in our DFT code (216 atoms): 2,288 s on 16 vCPUs (AMD EPYC).", "r²SCAN single point of the host alone in the perfect supercell, with a search for lower electronic states, in our DFT code (216 atoms): 1,395 s on 16 vCPUs (AMD EPYC).", "RPBE single point of the defect in the perfect supercell, with a search for lower electronic states, in our DFT code (216 atoms): 1,281 s on 16 vCPUs (AMD EPYC).", "RPBE single point of the host alone in the perfect supercell, with a search for lower electronic states, in our DFT code (216 atoms): 748 s on 16 vCPUs (AMD EPYC)."]}